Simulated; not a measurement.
{"formula": "Fr2EuBr4", "space_group": "I4/mmm", "property": "Bader charges", "method": {"name": "r²SCAN+rVV10, with Bader's analysis of the density", "program": "our DFT code", "known_error": "In our tests on over 100 crystals, our DFT code's and VASP's mean charges of an element differed by 0.01 e in the median, and by about 0.3 e at most, in perchlorates, where our DFT code's match a calculation with all the electrons."}, "notes": ["A Bader charge is not an oxidation state: in a salt it's usually smaller, and in an alloy it also counts how the atoms share the space.", "Our own script averages the atoms' charges, and gives any maximum of the density on a bond between two like atoms of a non-metal or metalloid to those atoms.", "The values leave out spin–orbit coupling.", "The remaining notes are on the crystal's structure and ground state.", "Nearly all the compounds of Fr from which the hull is built are copies of like elements' compounds, so a missing competing phase is likelier than usual.", "r²SCAN can make the volume of a compound of divalent Eu 5% too small.", "r²SCAN puts europium's filled 4f states too high, so the real gap may be much wider than r²SCAN's.", "With spin–orbit coupling a gap in r²SCAN+rVV10 is usually too narrow, so it needn't be nearer the real one than the gap without.", "r²SCAN+rVV10 can choose the wrong magnetic order, or give one to a crystal that really has none."], "caution": "The crystal's structure or ground state is in some doubt; see the notes after the results.", "structure": {"cell": {"a": 5.827, "c": 18.314}, "sites": [["Fr", "4e", 0, 0, 0.3594], ["Eu", "2a", 0, 0, 0], ["Br", "4c", 0, 0.5, 0], ["Br", "4e", 0, 0, 0.1628]], "relaxed_in": "r²SCAN+rVV10", "starting_structure": "a guess, made by putting other elements into another crystal's structure, with its cell estimated from like compounds, by learned potentials and a fit to DFT's volumes"}, "values": {"mean_charges_e": {"Fr": 0.87, "Eu": 1.51, "Br": -0.81}, "mean_basin_volumes_Å3": {"Fr": 46.8, "Eu": 20.0, "Br": 44.4}}, "ground_state": {"method": "r²SCAN+rVV10", "program": "our DFT code", "energy_above_hull_meV_per_atom": 28, "magnetic_order": "ferromagnetic", "kind_of_order_is_decided_in_this_method": false}, "notes_on_the_results": {"notes": ["The basins leave out 6% of the cell, where the density is under 0.001 electrons per bohr³.", "The remaining notes are on the crystal's structure and ground state.", "The magnetic order is undecided, since the lowest states are too close to rank with confidence."]}, "run_times": {"this_property": ["Our DFT code, r²SCAN+rVV10 single point with Bader charges (7 atoms, 128 k-points, spin-polarised): 53 s on 4 vCPUs (Intel Xeon)."]}}